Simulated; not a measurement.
{"material": "Fm-3m MgO(100) on Immm Rb₂PtS₂(011)", "family": "junctions of semiconductors and insulators", "design": {"substrate": "Rb2PtS2", "film": "MgO", "fit": 1}, "method": "One abrupt interface between two stoichiometric slabs in vacuum, at 0 K, with the film strained to the substrate. Indices are on the axes of each space group's standard setting. Each crystal was relaxed beforehand in r²SCAN+rVV10 in VASP. The learned potential PET-MAD ranked its faces and endings, and with D3 chose the arrangement, and but for magnetic metals and some other magnets set the film's thinning and inner displacements and each slab's far face, which DFT holds as they are. r²SCAN+rVV10 in our DFT code (PAW, 480 eV, dipole correction) relaxed up to 6 Å on each side of the interface, and the same atoms of each slab alone, for up to three pairs of endings. The values are those of the pair with the highest work of separation less the cost of its two cuts, which is the potential's less what the bare slabs gain in DFT. Band edges are those of the unstrained bulk crystals in HSE06, plus any spin–orbit shift from r²SCAN in VASP, lined up by the atoms' potentials in each slab's middle, and followed to the interface along any field there.", "check_against_measurements": {"summary": "The valence offsets were compared with published measurements on 103 pairs, whatever face was measured, and the conduction offsets on 40, many of them derived from measured gaps. They were 0.91 and 0.93 eV off (root mean square). Half of the valence offsets were within 0.38 eV, but 19 missed by over 1 eV, and the worst by 3.9 eV. Sorted afterwards, those with a face that is said to be made neutral by a partly filled plane, or with a warning of a field, did no better than predicting no change, and those with a gap of over 6 eV were about 1.2 eV off. The work and the dipole are unchecked. About a fifth of the library was added after this comparison: most of its magnets, ordered alloys and semimetals, every crystal of over 24 atoms, and those with Pr, Nd or a noble gas.", "properties": {"valence offset": {"bar": "missed, with a mean error in a change of 0.92 eV, against a bar of 0.35 and 1.76 for predicting no change", "least_change_taken_as_resolved": "0.95 eV"}, "conduction offset": {"bar": "missed, with a mean error in a change of 0.70 eV, against a bar of 0.35 and 1.42 for predicting no change", "least_change_taken_as_resolved": "0.95 eV"}}}, "known_limit": "Our DFT code often warns that a k-mesh, which is shifted off Γ, lacks the crystal's symmetry. For 107 bulk crystals with that warning, the HSE06 gaps were within 0.1 eV of VASP's. Its effect on the slabs is untested.", "warnings": ["Nothing tests how far the two crystals would react in time, or whether this interface could be grown. Other faces, endings or oxygen contents can give very different values."], "substrate": {"formula": "Rb2PtS2", "space_group": "Immm", "lattice_lengths_A": [3.641, 7.262, 9.792], "face": "(011)", "cells_in_the_ending": 1, "outer_planes_before_relaxing": "Rb, S at 0.6 Å, Pt at 1.8 Å", "on_the_relaxed_bare_face": "each element's outermost atom lies at a depth of 0.0 Å for Rb, 0.4 Å for S and 1.7 Å for Pt", "hse06_gap_eV": 2.41, "r2scan_rvv10_gap_without_spin_orbit_coupling_eV": 1.5, "spin_orbit_coupling_included": true, "bare_ionisation_energy_eV": 3.27, "bare_electron_affinity_eV": 0.86}, "film": {"formula": "MgO", "space_group": "Fm-3m", "lattice_lengths_A": [4.185, 4.185, 4.185], "face": "(100)", "cells_in_the_ending": 1, "outer_planes_before_relaxing": "MgO, MgO at 2.1 Å", "on_the_relaxed_bare_face": "each element's outermost atom lies at a depth of 0.0 Å for O and 0.0 Å for Mg", "note": "The lattice lengths are the unstrained crystal's, and the bare levels the strained film's.", "hse06_gap_eV": 6.69, "r2scan_rvv10_gap_without_spin_orbit_coupling_eV": 5.78, "spin_orbit_coupling_included": false, "bare_ionisation_energy_eV": 6.33, "bare_electron_affinity_eV": -0.37}, "fit": "10 cells of MgO(100) on 4 of Rb₂PtS₂(011), with [001] along [3-11], in 88.8 Å² and 260 atoms; the film is strained by +4.6% and −3.1% in the plane and −0.2% along its normal", "values": {"valence_offset_eV": -2.21, "conduction_offset_eV": 2.07, "work_of_separation_J_per_m2": 0.38, "shortest_distance_across_A": 2.94, "interface_dipole_eV": 0.84, "alignment": "straddling (type I), with the lower conduction edge in Rb₂PtS₂ and the higher valence edge in Rb₂PtS₂"}, "standard_errors": {}, "definitions": {"valence_offset_eV": "The film's valence edge less the substrate's.", "conduction_offset_eV": "The film's conduction edge less the substrate's.", "work_of_separation_J_per_m2": "The energy to part the interface into two relaxed slabs, with the film still strained.", "shortest_distance_across_A": "The shortest distance between an atom of the substrate and one of the film.", "interface_dipole_eV": "How far joining raises the film's levels against the substrate's, from where a common vacuum level puts them."}, "search": ["the learned potential PET-MAD, with D3's dispersion, relaxed 32 placings, and has a work of separation of 0.49 J/m² for this one", "Rb₂PtS₂ ends, before relaxing and in one cell of its face, in Rb, S at 0.6 Å, Pt at 1.8 Å", "MgO ends, before relaxing and in one cell of its face, in MgO, MgO at 2.1 Å"], "other_endings": [], "bonding": "shortest distance across 2.94 Å (Mg–S, the film's atom first); contacts within 1.17 times their covalent radii and 0.7 Å of both atoms' shortest: Mg–Rb 6.8 per nm² at 3.00–3.44 Å, O–Rb 6.8 per nm² at 3.11–3.34 Å", "structure": {"cell_A": [[-5.462, 6.095, 0.0], [-9.104, -6.095, 0.0], [0.0, 0.0, 53.76]], "symbols": "Rb S Pt S Rb Rb S Pt S Rb Rb S Pt S Rb Rb S Pt S Rb Rb S Pt S Rb Rb S Pt S Rb Rb S Pt S Rb Rb S Pt S Rb Rb S Pt S Rb Rb S Pt S Rb Rb S Pt S Rb Rb S Pt S Rb Rb S Pt S Rb Rb S Pt S Rb Rb S Pt S Rb Rb S Pt S Rb Mg O Mg O Mg O Mg O Mg O Mg O Mg O Mg O Mg O Mg O Mg O Mg O Mg O Mg O Mg O Mg O Mg O Mg O Mg O Mg O Mg O Mg O Mg O Mg O Mg O Mg O Mg O Mg O Mg O Mg O Mg O Mg O Mg O Mg O Mg O Mg O Mg O Mg O Mg O Mg O Mg O Mg O Mg O Mg O Mg O Mg O Mg O Mg O Mg O Mg O Mg O Mg O Mg O Mg O Mg O Mg O Mg O Mg O Mg O Mg O Mg O Mg O Mg O Mg O Mg O Mg O Mg O Mg O Mg O Mg O Mg O Mg O Mg O Mg O Mg O Mg O Mg O Mg O Mg O Mg O Mg O Mg O Mg O Mg O Mg O Mg O Mg O Mg O Mg O Mg O", "substrate_atoms": 80, "positions_from_the_learned_potential_A": [[-10.93, 1.67, 6.74], [-3.65, -1.71, 7.24], [-5.47, -0.82, 8.47], [-10.93, 0.12, 9.68], [-9.11, 2.89, 10.3], [-5.46, -0.13, 12.5], [-5.46, -3.47, 13.07], [-9.1, 3.54, 14.3], [-5.46, -1.65, 15.53], [-10.92, 1.11, 16.1], [-3.64, -1.9, 18.34], [-9.1, 0.86, 18.91], [-10.92, 1.77, 20.13], [-9.1, 2.68, 21.36], [-5.46, -0.66, 21.93], [-10.91, 2.42, 24.12], [-3.63, -0.87, 24.7], [-9.1, -0.03, 26.02], [-10.89, 0.83, 27.3], [-9.05, 3.53, 27.46], [-7.29, 1.67, 6.74], [-5.47, 4.38, 7.24], [-1.83, -0.82, 8.47], [-7.29, 0.12, 9.68], [-5.47, 2.89, 10.3], [-1.82, -0.13, 12.5], [-7.28, 2.63, 13.07], [-5.46, 3.54, 14.3], [-7.28, 4.45, 15.53], [-7.28, 1.11, 16.1], [-5.46, 4.19, 18.34], [-5.46, 0.86, 18.91], [-7.28, 1.77, 20.13], [-5.46, 2.68, 21.36], [-1.82, -0.66, 21.93], [-7.27, 2.41, 24.12], [-5.45, 5.25, 24.74], [-5.46, -0.04, 25.99], [-7.24, 0.79, 27.3], [-5.45, 3.53, 27.48], [-3.64, 1.67, 6.74], [-10.93, -1.71, 7.24], [-12.75, -0.82, 8.47], [-3.65, 0.12, 9.68], [-10.93, -3.21, 10.3], [-12.75, -0.13, 12.5], [-3.64, 2.63, 13.07], [-10.92, -2.56, 14.3], [-12.75, -1.65, 15.53], [-3.64, 1.11, 16.1], [-10.92, -1.9, 18.34], [-1.82, 0.86, 18.91], [-3.64, 1.77, 20.13], [-10.92, -3.42, 21.36], [-12.75, -0.66, 21.93], [-3.63, 2.4, 24.12], [-10.94, -0.84, 24.75], [-1.83, -0.03, 26.0], [-3.66, 0.8, 27.28], [-10.94, -2.54, 27.51], [-9.11, -4.43, 6.74], [-7.29, -1.71, 7.24], [-9.11, -0.82, 8.47], [-9.11, -5.97, 9.68], [-7.29, -3.21, 10.3], [-9.1, -0.13, 12.5], [-9.1, -3.47, 13.07], [-7.28, -2.56, 14.3], [-9.1, -1.65, 15.53], [-9.1, -4.98, 16.1], [-7.28, -1.9, 18.34], [-12.75, 0.86, 18.91], [-9.1, -4.33, 20.13], [-7.28, -3.42, 21.36], [-9.1, -0.66, 21.93], [-9.1, -3.68, 24.12], [-7.28, -0.87, 24.72], [-12.75, -0.01, 26.06], [-9.17, -5.28, 27.31], [-7.3, -2.59, 27.47], [-4.0, -2.47, 47.0], [-8.09, 2.1, 47.02], [-8.09, 2.11, 44.92], [-4.0, -2.47, 44.91], [-6.73, 0.58, 42.84], [-8.09, 2.1, 42.82], [-8.09, 2.11, 40.75], [-9.64, 0.58, 40.75], [-3.99, -2.47, 38.66], [-8.09, 2.11, 38.66], [-8.09, 2.11, 36.57], [-6.54, 3.63, 36.57], [-3.99, -2.46, 34.47], [-8.1, 2.1, 34.49], [-8.1, 2.07, 32.38], [-4.0, -2.46, 32.43], [-4.02, -2.46, 30.43], [-8.12, 2.14, 30.29], [-0.9, 0.58, 47.0], [-5.0, 5.15, 47.02], [-5.0, 5.16, 44.92], [-0.9, 0.58, 44.91], [-3.63, 3.63, 42.84], [-5.0, 5.15, 42.82], [-5.0, 5.15, 40.75], [-6.54, 3.63, 40.75], [-0.9, 0.58, 38.66], [-5.0, 5.15, 38.66], [-5.0, 5.15, 36.57], [-12.55, 0.58, 36.57], [-0.9, 0.58, 34.48], [-5.0, 5.15, 34.49], [-4.99, 5.17, 32.38], [-0.9, 0.58, 32.39], [-0.86, 0.58, 30.1], [-4.99, 5.11, 30.29], [-6.55, 3.63, 47.0], [-5.18, 2.1, 47.02], [-5.18, 2.11, 44.92], [-6.55, 3.63, 44.91], [-3.81, 0.58, 42.84], [-5.18, 2.1, 42.82], [-5.18, 2.11, 40.75], [-6.73, 0.58, 40.75], [-6.54, 3.63, 38.66], [-5.18, 2.11, 38.66], [-5.18, 2.11, 36.57], [-3.63, 3.63, 36.57], [-6.55, 3.63, 34.47], [-5.18, 2.1, 34.49], [-5.19, 2.07, 32.36], [-6.55, 3.63, 32.42], [-6.57, 3.62, 30.42], [-5.18, 2.14, 30.25], [-6.73, 0.58, 47.0], [-5.36, -0.94, 47.02], [-5.36, -0.94, 44.92], [-6.73, 0.58, 44.91], [-4.0, -2.47, 42.84], [-5.36, -0.94, 42.82], [-5.36, -0.94, 40.75], [-6.91, -2.47, 40.75], [-6.73, 0.58, 38.66], [-5.36, -0.94, 38.66], [-5.36, -0.94, 36.57], [-3.81, 0.58, 36.57], [-6.72, 0.59, 34.48], [-5.36, -0.93, 34.49], [-5.35, -0.89, 32.37], [-6.73, 0.58, 32.39], [-6.77, 0.57, 30.07], [-5.39, -0.98, 30.26], [-12.55, 0.58, 47.0], [-11.19, -0.94, 47.02], [-11.19, -0.94, 44.92], [-12.56, 0.58, 44.91], [-9.82, -2.47, 42.84], [-11.19, -0.94, 42.82], [-11.19, -0.94, 40.75], [-3.63, 3.63, 40.75], [-12.55, 0.58, 38.66], [-11.19, -0.94, 38.66], [-11.19, -0.94, 36.57], [-9.64, 0.58, 36.57], [-12.56, 0.57, 34.48], [-11.19, -0.94, 34.5], [-11.18, -0.93, 32.4], [-12.55, 0.57, 32.4], [-12.54, 0.58, 30.24], [-11.2, -0.99, 30.32], [-3.63, 3.63, 47.0], [-2.27, 2.1, 47.02], [-2.26, 2.11, 44.92], [-3.63, 3.63, 44.91], [-0.9, 0.58, 42.84], [-2.27, 2.1, 42.82], [-2.26, 2.11, 40.75], [-3.81, 0.58, 40.75], [-3.63, 3.63, 38.66], [-2.26, 2.11, 38.66], [-2.26, 2.11, 36.57], [-9.82, -2.47, 36.57], [-3.64, 3.62, 34.47], [-2.27, 2.1, 34.49], [-2.28, 2.06, 32.37], [-3.63, 3.62, 32.43], [-3.63, 3.62, 30.41], [-2.23, 2.14, 30.26], [-3.81, 0.58, 47.0], [-2.45, -0.94, 47.02], [-2.45, -0.94, 44.92], [-3.82, 0.58, 44.91], [-6.55, 3.63, 42.84], [-2.45, -0.94, 42.82], [-2.45, -0.94, 40.75], [-3.99, -2.47, 40.75], [-3.81, 0.58, 38.66], [-2.45, -0.94, 38.66], [-2.45, -0.94, 36.57], [-0.9, 0.58, 36.57], [-3.81, 0.58, 34.47], [-2.44, -0.94, 34.49], [-2.44, -0.9, 32.36], [-3.81, 0.58, 32.38], [-3.81, 0.58, 30.05], [-2.46, -0.98, 30.26], [-9.64, 0.58, 47.0], [-8.28, -0.94, 47.02], [-8.27, -0.94, 44.92], [-9.64, 0.58, 44.91], [-6.91, -2.47, 42.84], [-8.28, -0.94, 42.82], [-8.27, -0.94, 40.75], [-9.82, -2.47, 40.75], [-9.64, 0.58, 38.66], [-8.27, -0.94, 38.66], [-8.27, -0.94, 36.57], [-6.73, 0.58, 36.57], [-9.64, 0.58, 34.48], [-8.27, -0.94, 34.5], [-8.26, -0.91, 32.39], [-9.64, 0.58, 32.4], [-9.68, 0.57, 30.18], [-8.3, -0.98, 30.29], [-9.82, -2.47, 47.0], [-8.46, -3.99, 47.02], [-8.46, -3.99, 44.92], [-9.82, -2.47, 44.91], [-12.55, 0.58, 42.84], [-8.46, -3.99, 42.82], [-8.46, -3.99, 40.75], [-0.9, 0.58, 40.75], [-9.82, -2.47, 38.66], [-8.46, -3.99, 38.66], [-8.46, -3.99, 36.57], [-6.91, -2.47, 36.57], [-9.82, -2.47, 34.48], [-8.46, -4.0, 34.5], [-8.47, -4.02, 32.4], [-9.82, -2.47, 32.44], [-9.8, -2.47, 30.43], [-8.42, -3.95, 30.31], [-6.91, -2.47, 47.0], [-11.01, 2.1, 47.02], [-11.0, 2.11, 44.92], [-6.91, -2.47, 44.91], [-9.64, 0.58, 42.84], [-11.01, 2.1, 42.82], [-11.0, 2.11, 40.75], [-12.55, 0.58, 40.75], [-6.91, -2.47, 38.66], [-11.0, 2.11, 38.66], [-11.0, 2.11, 36.57], [-3.99, -2.47, 36.57], [-6.91, -2.46, 34.48], [-11.01, 2.1, 34.5], [-11.01, 2.09, 32.41], [-6.91, -2.46, 32.45], [-6.91, -2.46, 30.45], [-11.01, 2.14, 30.34]], "relaxed_positions_A": [[-10.93, 1.67, 6.74], [-3.65, -1.71, 7.24], [-5.47, -0.82, 8.47], [-10.93, 0.12, 9.68], [-9.11, 2.89, 10.3], [-5.46, -0.13, 12.5], [-5.46, -3.47, 13.07], [-9.1, 3.54, 14.3], [-5.46, -1.65, 15.53], [-10.92, 1.11, 16.1], [-3.64, -1.9, 18.34], [-9.1, 0.86, 18.91], [-10.92, 1.77, 20.13], [-9.1, 2.68, 21.36], [-5.46, -0.66, 21.93], [-10.92, 2.42, 24.13], [-3.64, -0.9, 24.67], [-9.09, -0.01, 25.95], [-10.91, 0.88, 27.2], [-9.06, 3.57, 27.52], [-7.29, 1.67, 6.74], [-5.47, 4.38, 7.24], [-1.83, -0.82, 8.47], [-7.29, 0.12, 9.68], [-5.47, 2.89, 10.3], [-1.82, -0.13, 12.5], [-7.28, 2.63, 13.07], [-5.46, 3.54, 14.3], [-7.28, 4.45, 15.53], [-7.28, 1.11, 16.1], [-5.46, 4.19, 18.34], [-5.46, 0.86, 18.91], [-7.28, 1.77, 20.13], [-5.46, 2.68, 21.36], [-1.82, -0.66, 21.93], [-7.28, 2.41, 24.14], [-5.46, 5.22, 24.69], [-5.46, -0.03, 25.94], [-7.25, 0.83, 27.22], [-5.44, 3.57, 27.53], [-3.64, 1.67, 6.74], [-10.93, -1.71, 7.24], [-12.75, -0.82, 8.47], [-3.65, 0.12, 9.68], [-10.93, -3.21, 10.3], [-12.75, -0.13, 12.5], [-3.64, 2.63, 13.07], [-10.92, -2.56, 14.3], [-12.75, -1.65, 15.53], [-3.64, 1.11, 16.1], [-10.92, -1.9, 18.34], [-1.82, 0.86, 18.91], [-3.64, 1.77, 20.13], [-10.92, -3.42, 21.36], [-12.75, -0.66, 21.93], [-3.64, 2.4, 24.14], [-10.93, -0.87, 24.7], [-1.83, -0.02, 25.94], [-3.65, 0.83, 27.22], [-10.95, -2.51, 27.54], [-9.11, -4.43, 6.74], [-7.29, -1.71, 7.24], [-9.11, -0.82, 8.47], [-9.11, -5.97, 9.68], [-7.29, -3.21, 10.3], [-9.1, -0.13, 12.5], [-9.1, -3.47, 13.07], [-7.28, -2.56, 14.3], [-9.1, -1.65, 15.53], [-9.1, -4.98, 16.1], [-7.28, -1.9, 18.34], [-12.75, 0.86, 18.91], [-9.1, -4.33, 20.13], [-7.28, -3.42, 21.36], [-9.1, -0.66, 21.93], [-9.11, -3.68, 24.14], [-7.28, -0.9, 24.69], [-12.75, 0.0, 25.96], [-9.15, -5.23, 27.21], [-7.3, -2.54, 27.52], [-4.0, -2.47, 47.06], [-8.1, 2.1, 47.08], [-8.09, 2.11, 44.98], [-4.0, -2.47, 44.96], [-6.73, 0.58, 42.89], [-8.1, 2.1, 42.88], [-8.09, 2.1, 40.8], [-9.64, 0.58, 40.8], [-4.0, -2.47, 38.71], [-8.09, 2.1, 38.71], [-8.09, 2.1, 36.62], [-6.55, 3.63, 36.62], [-3.99, -2.46, 34.53], [-8.1, 2.1, 34.53], [-8.1, 2.08, 32.43], [-4.0, -2.46, 32.47], [-4.02, -2.47, 30.48], [-8.11, 2.14, 30.32], [-0.9, 0.58, 47.06], [-5.0, 5.15, 47.08], [-5.0, 5.15, 44.98], [-0.91, 0.58, 44.96], [-3.63, 3.63, 42.89], [-5.0, 5.15, 42.88], [-5.0, 5.15, 40.8], [-6.55, 3.63, 40.8], [-0.9, 0.58, 38.71], [-5.0, 5.15, 38.71], [-5.0, 5.15, 36.62], [-12.55, 0.58, 36.62], [-0.9, 0.58, 34.53], [-5.0, 5.15, 34.53], [-5.0, 5.17, 32.43], [-0.9, 0.58, 32.41], [-0.87, 0.59, 30.2], [-5.0, 5.12, 30.31], [-6.55, 3.63, 47.06], [-5.18, 2.1, 47.08], [-5.18, 2.11, 44.98], [-6.55, 3.63, 44.96], [-3.82, 0.58, 42.89], [-5.18, 2.1, 42.88], [-5.18, 2.1, 40.8], [-6.73, 0.58, 40.8], [-6.55, 3.63, 38.71], [-5.18, 2.1, 38.71], [-5.18, 2.1, 36.62], [-3.63, 3.63, 36.62], [-6.55, 3.63, 34.53], [-5.18, 2.1, 34.52], [-5.19, 2.07, 32.41], [-6.55, 3.63, 32.46], [-6.57, 3.62, 30.46], [-5.18, 2.14, 30.28], [-6.73, 0.58, 47.06], [-5.36, -0.94, 47.08], [-5.36, -0.94, 44.98], [-6.73, 0.58, 44.96], [-4.0, -2.47, 42.89], [-5.36, -0.94, 42.88], [-5.36, -0.94, 40.8], [-6.91, -2.47, 40.8], [-6.73, 0.58, 38.71], [-5.36, -0.94, 38.71], [-5.36, -0.94, 36.62], [-3.81, 0.58, 36.62], [-6.72, 0.59, 34.53], [-5.36, -0.93, 34.53], [-5.35, -0.9, 32.43], [-6.73, 0.58, 32.41], [-6.76, 0.58, 30.18], [-5.38, -0.98, 30.29], [-12.56, 0.58, 47.06], [-11.19, -0.94, 47.08], [-11.19, -0.94, 44.98], [-12.56, 0.58, 44.96], [-9.83, -2.47, 42.89], [-11.19, -0.94, 42.88], [-11.19, -0.94, 40.8], [-3.63, 3.63, 40.8], [-12.55, 0.58, 38.71], [-11.19, -0.94, 38.71], [-11.19, -0.94, 36.62], [-9.64, 0.58, 36.62], [-12.56, 0.58, 34.54], [-11.19, -0.94, 34.53], [-11.18, -0.93, 32.45], [-12.55, 0.57, 32.43], [-12.54, 0.58, 30.3], [-11.19, -0.98, 30.33], [-3.63, 3.63, 47.06], [-2.27, 2.1, 47.08], [-2.27, 2.11, 44.98], [-3.64, 3.63, 44.96], [-0.9, 0.58, 42.89], [-2.27, 2.1, 42.88], [-2.27, 2.1, 40.8], [-3.81, 0.58, 40.8], [-3.63, 3.63, 38.71], [-2.27, 2.1, 38.71], [-2.27, 2.1, 36.62], [-9.82, -2.47, 36.62], [-3.64, 3.62, 34.53], [-2.27, 2.1, 34.53], [-2.27, 2.07, 32.42], [-3.63, 3.62, 32.46], [-3.63, 3.63, 30.45], [-2.23, 2.14, 30.28], [-3.82, 0.58, 47.06], [-2.45, -0.94, 47.08], [-2.45, -0.94, 44.98], [-3.82, 0.58, 44.96], [-6.55, 3.63, 42.89], [-2.45, -0.94, 42.88], [-2.45, -0.94, 40.8], [-4.0, -2.47, 40.8], [-3.81, 0.58, 38.71], [-2.45, -0.94, 38.71], [-2.45, -0.94, 36.62], [-0.9, 0.58, 36.62], [-3.81, 0.58, 34.53], [-2.45, -0.94, 34.53], [-2.44, -0.91, 32.42], [-3.81, 0.58, 32.4], [-3.81, 0.58, 30.14], [-2.46, -0.98, 30.29], [-9.64, 0.58, 47.06], [-8.28, -0.94, 47.08], [-8.28, -0.94, 44.98], [-9.64, 0.58, 44.96], [-6.91, -2.47, 42.89], [-8.28, -0.94, 42.88], [-8.28, -0.94, 40.8], [-9.82, -2.47, 40.8], [-9.64, 0.58, 38.71], [-8.28, -0.94, 38.71], [-8.28, -0.94, 36.62], [-6.73, 0.58, 36.62], [-9.64, 0.58, 34.54], [-8.27, -0.94, 34.53], [-8.26, -0.91, 32.44], [-9.64, 0.58, 32.43], [-9.66, 0.58, 30.28], [-8.29, -0.98, 30.31], [-9.82, -2.47, 47.06], [-8.46, -3.99, 47.08], [-8.46, -3.99, 44.98], [-9.83, -2.47, 44.96], [-12.56, 0.58, 42.89], [-8.46, -3.99, 42.88], [-8.46, -3.99, 40.8], [-0.9, 0.58, 40.8], [-9.82, -2.47, 38.71], [-8.46, -3.99, 38.71], [-8.46, -3.99, 36.62], [-6.91, -2.47, 36.62], [-9.82, -2.47, 34.53], [-8.46, -4.0, 34.53], [-8.46, -4.02, 32.45], [-9.82, -2.47, 32.47], [-9.8, -2.46, 30.47], [-8.42, -3.95, 30.34], [-6.91, -2.47, 47.06], [-11.01, 2.1, 47.08], [-11.01, 2.11, 44.98], [-6.91, -2.47, 44.96], [-9.64, 0.58, 42.89], [-11.01, 2.1, 42.88], [-11.01, 2.1, 40.8], [-12.55, 0.58, 40.8], [-6.91, -2.47, 38.71], [-11.01, 2.1, 38.71], [-11.01, 2.1, 36.62], [-4.0, -2.47, 36.62], [-6.91, -2.46, 34.54], [-11.01, 2.1, 34.54], [-11.01, 2.09, 32.46], [-6.91, -2.46, 32.48], [-6.9, -2.46, 30.49], [-11.0, 2.14, 30.36]], "largest_force_eV_per_A": 0.04}, "run_times": ["structure search with the learned potential PET-MAD and D3 (260 atoms): 346 s on 16 vCPUs (AMD EPYC).", "r²SCAN+rVV10 potentials and edges of a bulk crystal in our DFT code, 2 runs (2 to 5 atoms): 6 to 21 s each on 16 vCPUs (Intel Xeon).", "HSE06 band edges of a bulk crystal in our DFT code, 2 runs (2 to 5 atoms): 4 to 13 s each on 16 vCPUs (AMD EPYC).", "r²SCAN+rVV10 relaxation of a slab in our DFT code, 3 runs (80 to 260 atoms): 50 to 1,184 s each on 16 vCPUs (AMD EPYC, Intel Xeon).", "r²SCAN+rVV10 single point of a slab in our DFT code, 3 runs (80 to 260 atoms): 34 to 1,168 s each on 16 vCPUs (AMD EPYC, Intel Xeon)."]}